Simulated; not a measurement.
{"formula": "SrSb2O4", "space_group": "C2/m", "property": "Bader charges", "method": {"name": "r²SCAN+rVV10, with Bader's analysis of the density", "program": "our DFT code", "known_error": "In our tests on over 100 crystals, our DFT code's and VASP's mean charges of an element differed by 0.01 e in the median, and by about 0.3 e at most, in perchlorates, where our DFT code's match a calculation with all the electrons."}, "notes": ["Sites are numbered by element in the order of the structure's list, and are given only where an element's atoms differ by 0.05 e or more.", "A Bader charge is not an oxidation state: in a salt it's usually smaller, and in an alloy it also counts how the atoms share the space.", "Our own script averages the atoms' charges, and gives any maximum of the density on a bond between two like atoms of a non-metal or metalloid to those atoms.", "The values leave out spin–orbit coupling.", "The remaining notes are on the crystal's structure and ground state.", "The gap in r²SCAN+rVV10 is typically 20 to 30% too narrow, by our tests."], "caution": "The crystal's structure or ground state is in some doubt; see the notes after the results.", "structure": {"cell": {"a": 19.33, "b": 4.161, "c": 6.302, "beta": 97.08}, "sites": [["Sr", "4i", 0.2437, 0, 0.2526], ["Sb", "4i", 0.0947, 0, 0.8582], ["Sb", "4i", 0.413, 0, 0.7183], ["O", "4i", 0.0986, 0, 0.1835], ["O", "4i", 0.1937, 0, 0.8608], ["O", "4i", 0.3163, 0, 0.605], ["O", "4i", 0.4044, 0, 0.0376]], "relaxed_in": "r²SCAN+rVV10", "starting_structure": "a guess, made by putting other elements into another crystal's structure, and relaxing or resizing it with learned potentials"}, "values": {"mean_charges_e": {"Sr": 1.64, "Sb": 1.87, "O": -1.35}, "charges_of_unlike_sites_e": {"O1": -1.33, "O2": -1.36, "O3": -1.37, "O4": -1.32}, "mean_basin_volumes_Å3": {"Sr": 16.8, "Sb": 23.6, "O": 15.5}}, "ground_state": {"method": "r²SCAN+rVV10", "program": "our DFT code", "energy_above_hull_meV_per_atom": 6, "magnetic_order": "none"}, "notes_on_the_results": {"notes": ["The remaining notes are on the crystal's structure and ground state.", "Learned potentials relaxed some other structures of this formula and put them higher, and DFT didn't calculate them, so one may still be lower."]}, "run_times": {"this_property": ["Our DFT code, r²SCAN+rVV10 single point with Bader charges (14 atoms, 162 k-points): 10 s on 16 vCPUs (AMD EPYC)."]}}